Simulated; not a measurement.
{"property": "local vibrational modes of a defect", "host": "β-Si₃N₄", "formula": "Si3N4", "defect": "an interstitial H paired with an interstitial H", "symbol": "H_i–H_i", "charge": "0", "space_group_of_the_host": "P6_3/m", "series": ["Local modes of an interstitial H paired with another defect, in β-Si₃N₄", "Local modes of H_i–H_i in β-Si₃N₄, by charge", "Local modes of H_i–H_i(0) across hosts"], "method": "Every value is calculated by DFT, and not measured, in the plane-wave PAW program VASP 6.6.1, and is in the meta-GGA r²SCAN unless it's under another method's name. The cell has 84 sites, on the lattice of r²SCAN in our DFT code, with one mean-value k-point, a cutoff of 500 eV and the PAW files H_GW, N_GW_new and Si. Each run began with a rough one in PBEsol. The form and spin that it starts from were the lowest at this charge in HSE06, in a search of many sites, shapes and spins in our DFT code, on an earlier build, in which this charge is stable for some Fermi levels. That leaves out states whose carrier spreads into the host's bands. Such a search misses a lower form in about 4% of cases. r²SCAN relaxed that start, and moved each light atom (H#2 and H#1) by ±0.02 Å along three axes. The other force constants began as the perfect supercell's in r²SCAN, with guessed springs for new bonds. Those that a local mode needs were then calculated, by further moves along it, until at least 95% of it lay along calculated moves. That analysis is by our own code. To compare methods, the screened hybrid HSE06 and the GGAs PBEsol and RPBE were each set to relax the defect in that cell, and to move it there along the highest of those modes, up to three (only the highest of a degenerate set), allowing for a small change in their shape. All keep that one lattice. Each method's own would change its values. A stretch's anharmonic levels solve Schrödinger's equation on r²SCAN's curve along that mode alone. That leaves out its coupling to bends, rotation and the neighbours' own motion, which matters most for H between two atoms or in a strong hydrogen bond. There is no dispersion term, spin–orbit coupling, temperature or zero-point expansion of the lattice.", "lab_check": "For modes of H, r²SCAN passed a check against 43 measured lines, mostly stretches, in Si, Ge, III–V and II–VI compounds and oxides. Taking the anharmonic fundamental where one is given, it was 3.3% off on average and 12% at worst, and its changes between defects in one host were 15% off, with the right sign in all 61 that were over 3%. Ten of those stretches have only a harmonic value, which was 5% too high on average. With the same anharmonic shifts, HSE06 was about 4% off (mostly too high), PBEsol 6% (mostly too low) and RPBE 3%. Over both H and heavier atoms, 45 isotope shifts were 4.6% off. Most of the measured lines were read in abstracts, reviews and tables, and no mode in a gap of the host's bands was among them.", "known_error": "In 95 defects in oxides, nitrides and other crystals with wide gaps, a cell of about twice this size changed local modes by 0.5% on average and 2.6% at most, but for one that relaxed otherwise. A 2×2×2 k-mesh changed those of about 120 defects by 0.2% on average and 3% at most. Harder PAW files at 950 eV changed 115 defects' modes by 0.5% on average and 7% at most. Moving every atom changed three defects' by at most 0.2%. A mode near a band's edge can count as local in one cell and not in another, and one can be missed if it's weakly localised, above all in a gap, or if it lies mostly on a displaced neighbour. Under 1,000 cm⁻¹ HSE06's values, which come from its forces, are now and then rough. ", "definitions": "A local mode here lies outside the perfect crystal's phonon bands (over 1% above their top, or in a gap and 2.5% clear of them), and has at least 30% of its kinetic energy on the light atoms and their neighbours. The defect's other atoms may have modes of their own, which are given apart, and only where they were calculated and lie over 2% above the bands. The point group is that of the atoms within about 3 Å of the defect, to 0.05 Å. Modes that it makes degenerate are given as one, at their mean, since the cell's shape and its k-points can split them, and can lower the point group too. Wavenumbers are harmonic unless they're called anharmonic, and are for each element's commonest isotope. Whether a mode shows in infrared absorption or Raman scattering isn't calculated. A light atom's force constants and own wavenumbers are with every other atom held, along its three principal axes, and aren't lines of a spectrum. Its quartiles are those of the wavenumbers among which its kinetic energy along that axis is shared once all atoms move. Inside the host's bands these are rough, since they rest mostly on the perfect crystal's force constants, and are no sharp lines. A small v is a vacancy.", "notes": ["In its shape's description a list of an atom's neighbours stops at twelve, so more can lie within its range of lengths."], "structure_in_r²SCAN": {"shape": "One H lies between the sites, with 1 H at 0.73 Å, 6 N at 2.51 to 2.62 Å and 5 Si at 2.72 to 2.90 Å. One H lies between the sites, with 1 H at 0.73 Å, 6 N at 2.51 to 2.63 Å and 5 Si at 2.71 to 2.91 Å. Those two atoms are 0.73 Å apart.", "point_group": "C3h", "atoms_Å": {"H#1": "0.000 0.000 0.000", "H#2": "-0.004 -0.003 -0.734"}, "largest_force_left_eV/Å": 0.003}, "electrons_in_r²SCAN": {"net_spin_μB": 0, "least_gap_within_one_spin_at_the_k_point_eV": 5.52, "energies_of_other_net_spins_above_it_unrelaxed_eV": {"2 μB": 5.52}}, "top_of_the_host's_phonon_bands_in_r²SCAN": "1121 cm⁻¹, from the force constants of a perfect cell of 168 sites. Those lack the long-range field of the longest longitudinal optical waves, which may lie higher, or in a gap. Without that field a gap among the optical bands can also close, and a mode in it then isn't listed.", "local_modes": [{"r²SCAN_wavenumber_cm⁻¹": 4465, "degeneracy": 1, "lies": "298% above the host's phonon bands", "motion": "It mainly stretches H#1–H#2.", "shares_of_its_kinetic_energy": {"H#1": 0.5, "H#2": 0.5}, "moves_for_a_longest_of_1": {"H#1": "0.00 0.00 1.00", "H#2": "0.00 0.00 -1.00"}, "changes_of_bonds_with_those_moves": {"H#1–H#2": 2.0}, "direction_of_H#2's_move": "0° from the c axis", "isotopes_in_r²SCAN": [{"change": "D in place of H at H#2 and H#1", "wavenumber_cm⁻¹": 3158, "shift_cm⁻¹": -1306.4, "ratio_of_H's_to_D's": 1.414}], "anharmonic_in_r²SCAN": {"fundamental_cm⁻¹": 4243, "change_from_the_harmonic_%": -5.0, "first_overtone_cm⁻¹": 8261, "fundamental_with_D_cm⁻¹": 3048, "ratio_of_H's_to_D's": 1.392, "change_in_H#2–H#1_in_Å_and_energy_in_eV": ["-0.312 4.251", "-0.156 0.651", "0.000 0.000", "0.156 0.329", "0.312 1.001", "0.467 1.750", "0.623 2.460"]}, "by_method_cm⁻¹": {"r²SCAN": 4465, "HSE06": 4473, "PBEsol": 4213, "RPBE": 4431}, "methods'_range_as_%_of_their_mean": 5.9}], "light_atoms_in_r²SCAN": [{"atom": "H#2", "neighbours_Å": {"H#1": 0.734}, "principal_axes": [{"axis": "0.00 0.00 1.00", "force_constant_eV/Å²": 37.0, "own_wavenumber_cm⁻¹": 3160}, {"axis": "-0.62 0.79 0.00", "force_constant_eV/Å²": 1.24, "own_wavenumber_cm⁻¹": 578}, {"axis": "0.79 0.62 -0.01", "force_constant_eV/Å²": 1.22, "own_wavenumber_cm⁻¹": 573}], "harmonic_zero_point_energy_saved_by_D_meV": 59}, {"atom": "H#1", "neighbours_Å": {"H#2": 0.734}, "principal_axes": [{"axis": "0.01 0.00 1.00", "force_constant_eV/Å²": 37.0, "own_wavenumber_cm⁻¹": 3160}, {"axis": "0.95 -0.32 0.00", "force_constant_eV/Å²": 1.26, "own_wavenumber_cm⁻¹": 582}, {"axis": "0.32 0.95 -0.01", "force_constant_eV/Å²": 1.23, "own_wavenumber_cm⁻¹": 577}], "harmonic_zero_point_energy_saved_by_D_meV": 59}], "bonds_by_method_Å": {"H#1–H#2": {"r²SCAN": 0.734, "HSE06": 0.737, "PBEsol": 0.758, "RPBE": 0.736}}, "host_crystal": {"primitive_cell_Å": ["0.0000 0.0000 -2.9061", "3.8027 -6.5865 0.0000", "-7.6055 0.0000 0.0000"], "supercell_matrices": {"84 sites": [[2, 1, 0], [2, -1, -1], [-2, 0, -1]]}}, "run_times": ["r²SCAN relaxation, force constants and local modes, in VASP, in the small cell (86 atoms): 1,212 s on 16 vCPUs (AMD EPYC).", "HSE06 relaxation and displacements, in VASP, in the small cell (86 atoms): 655 s on 16 vCPUs (AMD EPYC).", "PBEsol relaxation and displacements, in VASP, in the small cell (86 atoms): 112 s on 16 vCPUs (Intel Xeon).", "RPBE relaxation and displacements, in VASP, in the small cell (86 atoms): 163 s on 16 vCPUs (AMD EPYC).", "r²SCAN single point at another spin, in VASP, in the small cell (86 atoms): 129 s on 16 vCPUs (AMD EPYC)."]}